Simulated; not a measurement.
{"property": "nucleation of a metal on a surface: a small cluster, flat against heaped", "metal": "Rh", "atoms": 6, "substrate": "Ag(111)", "series": ["Rh clusters on Ag(111), by the number of atoms", "Clusters of 6 atoms on Ag(111), by the metal", "Clusters of 6 Rh atoms, by the substrate"], "slab": "The slab was cut from the bulk crystal, and its lowest 32 atoms are held. Its cell has 64 atoms.", "method": "Plane-wave PAW DFT, with a dipole correction, a 3×3 k-mesh and 0.15 eV of Gaussian smearing, from which the energies are extrapolated to none. r²SCAN+rVV10 (cutoff 450 eV) chose the structures. RPBE (420 eV) and PBEsol (420 eV) relaxed those again wherever they give a value, with no wider search. Each of these has its own lattice constant. In the DFT code each final energy had a search for lower electronic states with collinear spins, which doesn't try every magnetic order. There is no spin–orbit, zero-point or thermal term, and no vibrations were calculated. The free atom is in each method's lowest state, which needn't be the real atom's.", "search": "The learned potentials PET-MAD-S v1.6.0 and PET-OMat-S v1.0.0 (with D3) relaxed 220 random, grown and altered starts, and any that split or came within 4.3 Å of its periodic image was dropped. r²SCAN+rVV10 at 450 eV on a 2×2 k-mesh shifted off Γ began to relax 22 of their low structures, and went on with 6, of which 3 had the full settings. A potential also chose some of the relaxations' steps, but every structure here ends on DFT's own forces (at most 0.06 eV/Å, or 0.08 in the other relaxed methods).", "definitions": "A cluster is heaped if an atom sits on top of others, or stands over 1.2 Å above one and clearly further from the slab, so an upright one counts. Any other is called flat, and can be tilted, puckered or even three-dimensional. Either may be a saddle. One under which a bond of the slab has parted counts apart, as reacted. Reactions, alloying and defects weren't searched for. But for their difference, the energies are of the lower of flat and heaped, and a positive binding is a gain.", "known_errors": "This method missed our own marks against measurements. In r²SCAN+rVV10, dimers' binding on metals had a median error of 47% (0.09 eV; always guessing the measured median gives 34%), too strong in 6 of 14, with the right sign in 10 of 11 changes over 0.1 eV. Lone atoms' binding, nearly all on metals, had a median error of 26% (0.53 eV; always guessing the measured median gives 15%), too strong in 21 of 26, with the right sign in 48 of 62 changes over 0.1 eV. Whether the flat cluster of six is the lower gave the observed wetting in 50 of 59 pairs, and wrongly said 'wets' in 9 and 'does not wet' in 0, while guessing that metals alone are wetted gets 50. No nitride, silica or passivated face was among these. A search of twice the effort from another seed, on 25 random pairs of this sort, ended over 0.1 eV lower for 8 of 129 structures and as much higher for 1 (by at most 1.2 eV, or 11% of that one's binding against free atoms). It found 6 forms that the first hadn't, and missed 3. With a denser mesh (and a metal one layer thicker) or a wider sheet, the binding per atom of 12 clusters of four against free atoms moved by at most 0.09 eV (2%). Heaped less flat moved by at most 0.11 eV (10% of its mean size), but for one case whose new search missed the lowest heap, by 2.0 eV.", "doubts": ["Some of these results are doubtful; see the notes after them."], "energies_eV": {"heaped less flat, for the whole cluster (positive if flat is lower)": {"r²SCAN+rVV10": 0.16, "RPBE": 0.18, "PBEsol": 0.4}, "binding per atom, against lone adatoms": {"r²SCAN+rVV10": 1.35, "RPBE": 1.28, "PBEsol": 1.51}, "binding of the last atom, against a lone adatom": {"r²SCAN+rVV10": 1.69, "RPBE": 1.67, "PBEsol": 2.02}, "energy per atom over the bulk metal": {"r²SCAN+rVV10": 1.66, "RPBE": 1.46, "PBEsol": 1.76}, "binding per atom, against free atoms": {"r²SCAN+rVV10": 4.13, "RPBE": 3.53, "PBEsol": 4.91}, "binding against two clusters, of 4 and 2 atoms": {"r²SCAN+rVV10": 2.0, "RPBE": 1.9, "PBEsol": 2.38}, "binding against two clusters, of 3 and 3 atoms": {"r²SCAN+rVV10": 2.16, "RPBE": 2.02, "PBEsol": 2.42}}, "agreement_on_the_sign": {"heaped less flat, for the whole cluster (positive if flat is lower)": "all 3 methods agree", "binding per atom, against lone adatoms": "all 3 methods agree"}, "structures_in_r²SCAN+rVV10": {"surface_cell_ang": [[11.53, 0.0], [5.77, 9.99]], "flat": {"shape": "planar", "raised_atoms": 0, "distances_between_neighbours_ang": [2.39, 2.4, 2.4, 2.41, 2.41, 2.42, 2.45], "each_atom's_nearest_in_the_slab_ang": ["Ag 2.70, Ag 2.83, Ag 2.88", "Ag 2.70, Ag 2.84, Ag 2.87", "Ag 2.64, Ag 2.85, Ag 2.89", "Ag 2.64, Ag 2.85, Ag 2.89", "Ag 2.71, Ag 2.78, Ag 2.87", "Ag 2.70, Ag 2.78, Ag 2.87"], "heights_over_the_clean_slab's_highest_atom_but_H_ang": [2.26, 2.27, 2.1, 2.1, 2.16, 2.16], "largest_move_of_a_slab_atom_but_H_ang": 0.25, "bader_charge_e": -0.37, "atoms'_Hirshfeld_moments_muB": [0.9, 0.9, 0.6, 0.6, 0.9, 0.9], "moment_of_the_cell_muB": 4.9, "work_function_eV": 4.53, "binding_within_the_cluster_lifted_off_and_frozen_eV": 14.91, "binding_of_that_frozen_cluster_to_the_slab_eV": 9.84, "distance_to_its_periodic_image_ang": 6.2, "atoms_from_its_middle_ang": ["Rh -1.20 2.40 0.09", "Rh 1.22 2.39 0.09", "Rh 1.19 0.00 -0.08", "Rh -1.20 0.01 -0.08", "Rh 1.22 -2.41 -0.01", "Rh -1.23 -2.40 -0.01"], "nearest_slab_atoms_ang": ["Ag 1.48 -1.19 -2.41", "Ag -1.48 -1.18 -2.41", "Ag -1.46 3.91 -2.14", "Ag 1.45 3.90 -2.14", "Ag -0.01 -3.70 -2.14", "Ag 0.00 1.38 -2.27", "Ag -2.87 -3.63 -2.02", "Ag 2.87 1.35 -2.02", "Ag 2.86 -3.63 -2.02", "Ag -2.87 1.35 -2.01"]}, "heaped": {"shape": "three-dimensional", "raised_atoms": 1, "distances_between_neighbours_ang": [2.45, 2.45, 2.48, 2.49, 2.49, 2.52, 2.52, 2.55, 2.56, 2.62], "each_atom's_nearest_in_the_slab_ang": ["Ag 2.70, Ag 2.76, Ag 2.93", "Ag 2.66, Ag 2.78, Ag 2.86", "Ag 4.35", "Ag 2.62, Ag 2.77", "Ag 2.66, Ag 2.78, Ag 2.89", "Ag 2.70, Ag 2.76, Ag 2.94"], "heights_over_the_clean_slab's_highest_atom_but_H_ang": [2.17, 2.08, 3.93, 2.09, 2.1, 2.16], "largest_move_of_a_slab_atom_but_H_ang": 0.26, "bader_charge_e": -0.19, "atoms'_Hirshfeld_moments_muB": [1.2, 1.2, 1.4, 1.0, 1.2, 1.2], "moment_of_the_cell_muB": 7.2, "work_function_eV": 4.36, "binding_within_the_cluster_lifted_off_and_frozen_eV": 15.9, "binding_of_that_frozen_cluster_to_the_slab_eV": 8.7, "distance_to_its_periodic_image_ang": 7.1, "atoms_from_its_middle_ang": ["Rh 1.48 0.05 -0.26", "Rh 0.19 2.17 -0.34", "Rh -0.26 0.47 1.51", "Rh 1.36 -2.40 -0.33", "Rh -1.97 0.94 -0.33", "Rh -0.80 -1.24 -0.26"], "nearest_slab_atoms_ang": ["Ag 2.12 -3.66 -2.50", "Ag -0.85 1.44 -2.68", "Ag 2.06 1.56 -2.41", "Ag -2.40 -1.01 -2.42", "Ag 0.61 -1.04 -2.63", "Ag 0.62 4.02 -2.37", "Ag -3.80 1.46 -2.36", "Ag 3.40 -1.07 -2.18", "Ag -0.79 -3.47 -2.18"]}}, "lone_adatom": {"binding_against_the_free_atom_eV": {"r²SCAN+rVV10": 2.78, "RPBE": 2.25, "PBEsol": 3.4}, "in_r²SCAN+rVV10": {"each_atom's_nearest_in_the_slab_ang": ["Ag 2.63, Ag 2.64, Ag 2.64"], "heights_over_the_clean_slab's_highest_atom_but_H_ang": [1.96], "largest_move_of_a_slab_atom_but_H_ang": 0.08, "bader_charge_e": -0.04, "atoms'_Hirshfeld_moments_muB": [1.3], "moment_of_the_cell_muB": 1.3, "work_function_eV": 4.35}}, "free_atom's_unpaired_electrons": {"r²SCAN+rVV10": 3.0, "RPBE": 3.0, "PBEsol": 3.0}, "bulk_metal_cohesive_energy_eV": {"r²SCAN+rVV10": 5.79, "RPBE": 4.99, "PBEsol": 6.68}, "clean_slab_in_r²SCAN+rVV10": {"work_function_eV": 4.53}, "other_runs": "Those of the lone adatom, the clean slab and the other references are in this pair's record of two atoms, and each smaller cluster's in its own.", "notes_on_the_results": {"doubts": ["The program questioned the state or energy of the heaped cluster in r²SCAN+rVV10 (unconfirmed_state), the heaped cluster in RPBE (unconfirmed_state) and the heaped cluster in PBEsol (unconfirmed_state)."]}, "run_times": ["search for a cluster's structures on the learned potential PET-MAD-S v1.6.0 (70 atoms): 622 s on 8 vCPUs (AMD EPYC).", "search for a cluster's structures on the learned potential PET-OMat-S v1.0.0 (70 atoms): 323 s on 8 vCPUs (AMD EPYC).", "r²SCAN+rVV10 points of a first look at a cluster (first steps chosen on PET-MAD-S v1.6.0, corrected to them), in the DFT code, 13 runs (70 atoms): 224 to 790 s each on 8 vCPUs (AMD EPYC, Intel Xeon).", "r²SCAN+rVV10 points of a first look at a cluster (first steps chosen on PET-OMat-S v1.0.0, corrected to them), in the DFT code, 9 runs (70 atoms): 171 to 424 s each on 8 vCPUs (AMD EPYC, Intel Xeon).", "r²SCAN+rVV10 points that relax a cluster (first steps chosen on PET-MAD-S v1.6.0, corrected to them), in the DFT code (70 atoms): 691 s on 8 vCPUs (AMD EPYC).", "r²SCAN+rVV10 points that relax a cluster, with the search for lower states (first steps chosen on PET-MAD-S v1.6.0, corrected to them), in the DFT code, 2 runs (70 atoms): 823 to 919 s each on 16 vCPUs (AMD EPYC).", "r²SCAN+rVV10 points that relax a cluster, with the search for lower states (first steps chosen on PET-OMat-S v1.0.0, corrected to them), in the DFT code (70 atoms): 1,029 s on 16 vCPUs (AMD EPYC).", "RPBE points that relax a cluster, with the search for lower states (first steps chosen on PET-MAD-S v1.6.0, corrected to them), in the DFT code, 2 runs (70 atoms): 967 to 1,113 s each on 16 vCPUs (Intel Xeon).", "PBEsol points that relax a cluster, with the search for lower states (first steps chosen on PET-MAD-S v1.6.0, corrected to them), in the DFT code, 2 runs (70 atoms): 585 to 867 s each on 16 vCPUs (Intel Xeon).", "r²SCAN+rVV10 single points of a cluster lifted off its slab, with the search for lower states, in the DFT code, 2 runs (6 atoms): 244 to 257 s each on 8 vCPUs (AMD EPYC)."]}